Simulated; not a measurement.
{"series": "Local modes of N_O–Y_Hf in polar orthorhombic HfO₂, by charge", "what_changes": "the charge", "about": "These values are gathered from the members' own records, and the series may have further members that aren't given here. A pair of members is compared in the methods that have both. The methods disagree on it if two put it in opposite orders, each by more than any stated margin, and it's otherwise too close to tell if one is within that margin. Signs are counted likewise. A percentage is null where the mean size is within the margin. Agreement between methods doesn't show that they're right.", "quantities": [{"quantity": "the harmonic wavenumber of the highest local vibrational mode of the defect's light atoms and their neighbours, in cm⁻¹", "methods_and_checks": ["Plane-wave PAW DFT in VASP, by finite displacements, in cells of 64 to 224 sites. Each method relaxes the defect itself, on one fixed lattice. A mode counts as local only outside the host's phonon bands, so a defect with none may still vibrate faster than one whose mode lies in a gap between them. Another method's value is for the mode that is highest in r²SCAN, though it may not be that method's own highest. It's r²SCAN's value times their ratio, which may be from a smaller cell or fewer k-points. A small v is a vacancy. For modes of heavier atoms, r²SCAN passed a check against 45 measured lines in semiconductors, with none in an oxide. It found no mode for one. Its harmonic values of the rest were 2.0% off on average and 9% at worst, and its changes between defects in one host were 8% off, with the right sign in 269 of the 270 that were over 3%. HSE06 was about 2% off, and PBEsol and RPBE 3 to 4% too low."], "members": [{"member": "0", "note": "In r²SCAN it lies 4% above the host's phonon bands, but so near them that the longest longitudinal optical waves, which the cell lacks, may reach it. The light atom with the largest share is N (58%), which is nearest to O at 1.55 Å and Hf at 2.12 Å.", "r²SCAN": 815.0, "HSE06": 870.0, "PBEsol": 821.0, "RPBE": 798.0}, {"member": "+1", "note": "In r²SCAN it lies 33% above the host's phonon bands. The light atom with the largest share is N (56%), which is nearest to O at 1.38 Å and Hf at 2.15 Å.", "r²SCAN": 1045.0, "HSE06": 1144.0, "PBEsol": 1059.0, "RPBE": 1012.0}, {"member": "+2", "note": "In r²SCAN it lies 19% above the host's phonon bands. The light atom with the largest share is N (66%), which is nearest to O at 1.47 Å and O at 1.48 Å.", "r²SCAN": 937.0, "HSE06": 998.0, "PBEsol": 936.0, "RPBE": 914.0}], "agreement": {"margin": 10.0, "all methods": {"on_each_member's_sign": {"agree": 3, "disagree": 0}, "on_each_pair's_order": {"agree": 3, "disagree": 0}}, "HSE06 against r²SCAN": {"on_each_member's_sign": {"agree": 3, "disagree": 0}, "on_each_pair's_order": {"agree": 3, "disagree": 0}, "mean_difference": 71.7, "mean_absolute_difference_as_percent_of_the_mean_size": 7.7, "mean_absolute_difference_in_changes_between_members_as_percent_of_their_mean_size": 19.1}, "PBEsol against r²SCAN": {"on_each_member's_sign": {"agree": 3, "disagree": 0}, "on_each_pair's_order": {"agree": 3, "disagree": 0}, "mean_difference": 6.33, "mean_absolute_difference_as_percent_of_the_mean_size": 0.8, "mean_absolute_difference_in_changes_between_members_as_percent_of_their_mean_size": 6.5}, "RPBE against r²SCAN": {"on_each_member's_sign": {"agree": 3, "disagree": 0}, "on_each_pair's_order": {"agree": 3, "disagree": 0}, "mean_difference": -24.3, "mean_absolute_difference_as_percent_of_the_mean_size": 2.6, "mean_absolute_difference_in_changes_between_members_as_percent_of_their_mean_size": 7.0}}}]}